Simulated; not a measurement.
{"formula": "Fr2HgCl4", "space_group": "I4/mmm", "property": "band gap", "method": {"name": "HSE06, without phonons or spin–orbit coupling, but for the values that name the coupling", "program": "dft", "known_error": "In our tests on 150 semiconductors to which it gave 1 to 4 eV, HSE06 missed the measured gap by 0.3 eV on average, and was up to about 1 eV too narrow in ionic ones."}, "notes": ["The change that spin–orbit coupling makes to the gap is from HSE06 made self-consistent with it.", "Coordinates of k are in the reciprocal axes of the conventional cell.", "The remaining notes are on the crystal's structure and ground state.", "Nearly all the compounds of Fr from which the hull is built are copies of like elements' compounds, so a missing competing phase is likelier than usual."], "structure": {"cell": {"a": 5.365, "c": 17.023}, "sites": [["Fr", "4e", 0, 0, 0.3596], ["Hg", "2a", 0, 0, 0], ["Cl", "4c", 0, 0.5, 0], ["Cl", "4e", 0, 0, 0.1533]], "relaxed_in": "r²SCAN+rVV10", "starting_structure": "a guess, made by putting other elements into another crystal's structure, with its cell estimated from like compounds, by learned potentials and a fit to DFT's volumes"}, "values": {"band_gap_eV": 2.57, "gap_type": "indirect", "valence_top_at": "zone-boundary point k = (0.5, 0.5, 0)", "conduction_bottom_at": "Γ", "least_direct_gap_eV": 3.86, "least_direct_gap_at": "Γ", "band_gap_with_spin_orbit_eV": 2.52, "least_direct_gap_with_spin_orbit_eV": 3.73}, "ground_state": {"method": "r²SCAN+rVV10", "program": "dft", "energy_above_hull_meV_per_atom": 0, "band_gap_eV": 1.86, "band_gap_with_spin_orbit_eV": 1.81, "magnetic_order": "none"}, "run_times": {"this_property": ["HSE06 single point with band energies, 2 runs (7 atoms): 10 s (3×3×3 k-mesh, bands at 1 k-point) and 30 s (75 k-points, bands at 5 k-points) on 16 vCPUs (Intel Xeon).", "HSE06+SOC single point with band energies (7 atoms, 3×3×3 k-mesh, bands at 1 k-point): 6.8 min on 32 vCPUs (Intel Xeon).", "Together these used 3.8 vCPU-hours."]}}